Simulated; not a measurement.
{"material": "Fd-3m MgAl₂O₄(100) on Pnnm RuAs₂(010)", "family": "junctions of semiconductors and insulators", "design": {"substrate": "RuAs2", "film": "MgAl2O4", "fit": 1}, "method": "One abrupt interface between two stoichiometric slabs in vacuum, at 0 K, with the film strained to the substrate. Indices are on the axes of each space group's standard setting. Each crystal was relaxed beforehand in r²SCAN+rVV10 in VASP. The learned potential PET-MAD ranked its faces and endings, and with D3 chose the arrangement, and but for magnetic metals and some other magnets set the film's thinning and inner displacements and each slab's far face, which DFT holds as they are. r²SCAN+rVV10 in our DFT code (PAW, 480 eV, dipole correction) relaxed up to 6 Å on each side of the interface, and the same atoms of each slab alone, for up to three pairs of endings. The values are those of the pair with the highest work of separation less the cost of its two cuts, which is the potential's less what the bare slabs gain in DFT. That pair's bare film is then compared, by its shape, with a table, made once beforehand, of the substrates that this library's calculations relaxed for the same cut of its face. Here the most like of them lies clearly above the lowest in a cell that tiles this one, of those with no more paired anions. So the film is also started from that lowest slab, strained to fit, and relaxed and run in the same way as the search's. It ends 1.21 J/m² lower, so the work of separation, the film's bare levels and the dipole are that film's. The field that carries the film's band edges to the interface in the joined cell is still fitted with the search's own film. Band edges are those of the unstrained bulk crystals in HSE06, plus any spin–orbit shift, lined up by the atoms' potentials in each slab's middle, and followed to the interface along any field there. The spin–orbit shifts of RuAs₂ are from r²SCAN in VASP.", "check_against_measurements": {"summary": "The valence offsets were compared with published measurements on 103 pairs, whatever face was measured, and the conduction offsets on 40, many of them derived from measured gaps. They were 0.91 and 0.93 eV off (root mean square). Half of the valence offsets were within 0.38 eV, but 19 missed by over 1 eV, and the worst by 3.9 eV. Sorted afterwards, those with a face that is said to be made neutral by a partly filled plane, or with a warning of a field, did no better than predicting no change, and those with a gap of over 6 eV were about 1.2 eV off. The work and the dipole are unchecked. About a fifth of the library was added after this comparison: most of its magnets, ordered alloys and semimetals, every crystal of over 24 atoms, and those with Pr, Nd or a noble gas.", "properties": {"valence offset": {"bar": "missed, with a mean error in a change of 0.92 eV, against a bar of 0.35 and 1.76 for predicting no change", "least_change_taken_as_resolved": "0.95 eV"}, "conduction offset": {"bar": "missed, with a mean error in a change of 0.70 eV, against a bar of 0.35 and 1.42 for predicting no change", "least_change_taken_as_resolved": "0.95 eV"}}}, "known_limit": "Our DFT code often warns that a k-mesh, which is shifted off Γ, lacks the crystal's symmetry. For 107 bulk crystals with that warning, the HSE06 gaps were within 0.1 eV of VASP's. Its effect on the slabs is untested.", "warnings": ["Nothing tests how far the two crystals would react in time, or whether this interface could be grown. Other faces, endings or oxygen contents can give very different values."], "caution": "Some of these results are doubtful; see the notes after them.", "substrate": {"formula": "RuAs2", "space_group": "Pnnm", "lattice_lengths_A": [5.427, 6.193, 2.992], "face": "(010)", "cells_in_the_ending": 1, "outer_planes_before_relaxing": "As, Ru at 0.8 Å, As at 1.7 Å", "on_the_relaxed_bare_face": "each element's outermost atom lies at a depth of 0.0 Å for As and 1.0 Å for Ru", "hse06_gap_eV": 0.94, "r2scan_rvv10_gap_without_spin_orbit_coupling_eV": 0.62, "spin_orbit_coupling_included": true, "bare_ionisation_energy_eV": 5.84, "bare_electron_affinity_eV": 4.9}, "film": {"formula": "MgAl2O4", "space_group": "Fd-3m", "lattice_lengths_A": [8.062, 8.062, 8.062], "face": "(100)", "cells_in_the_ending": 1, "outer_planes_before_relaxing": "AlO₂, Mg at 1.1 Å, Al₂O₄ at 2.1 Å (the cut goes through a plane of Al₂O₄, and leaves it partly filled, with AlO₂)", "on_the_relaxed_bare_face": "each element's outermost atom lies at a depth of 0.0 Å for O, 0.9 Å for Al and 1.3 Å for Mg", "note": "The lattice lengths are the unstrained crystal's, and the bare levels the strained film's.", "hse06_gap_eV": 7.27, "r2scan_rvv10_gap_without_spin_orbit_coupling_eV": 6.22, "spin_orbit_coupling_included": false, "bare_ionisation_energy_eV": 8.73, "bare_electron_affinity_eV": 1.46}, "fit": "1 cell of MgAl₂O₄(100) on 2 of RuAs₂(010), with [01-1] along [100], in 32.5 Å² and 111 atoms; the film is strained by +5.0% and −4.8% in the plane and −0.2% along its normal", "values": {"valence_offset_eV": null, "conduction_offset_eV": null, "work_of_separation_J_per_m2": null, "shortest_distance_across_A": null, "interface_dipole_eV": null, "alignment": null}, "standard_errors": {}, "definitions": {"valence_offset_eV": "The film's valence edge less the substrate's.", "conduction_offset_eV": "The film's conduction edge less the substrate's.", "work_of_separation_J_per_m2": "The energy to part the interface into two relaxed slabs, with the film still strained.", "shortest_distance_across_A": "The shortest distance between an atom of the substrate and one of the film.", "interface_dipole_eV": "How far joining raises the film's levels against the substrate's, from where a common vacuum level puts them."}, "search": ["RuAs₂ ends, before relaxing and in one cell of its face, in As, Ru at 0.8 Å, As at 1.7 Å", "MgAl₂O₄ ends, before relaxing and in one cell of its face, in AlO₂, Mg at 1.1 Å, Al₂O₄ at 2.1 Å (the cut goes through a plane of Al₂O₄, and leaves it partly filled, with AlO₂)"], "other_endings": [], "bonding": null, "structure": {"cell_A": [[0.0, 5.427, 0.0], [-5.983, 0.0, 0.0], [0.0, 0.0, 57.6]], "symbols": "As Ru As As Ru As As Ru As As Ru As As Ru As As Ru As As Ru As As Ru As As Ru As As Ru As As Ru As As Ru As As Ru As As Ru As As Ru As As Ru As O Al O Mg O O Al Al O O Mg O O Al Al O O Mg O O Al Al O O Mg O O Al Al O O Mg O O Al Al O O Mg O O Al Al O O Mg O O Al Al O O Mg O O Al Al O O Mg O Al O", "substrate_atoms": 48, "positions_from_the_learned_potential_A": [[-2.99, 4.52, 7.13], [-1.5, 2.79, 8.08], [-2.98, 0.96, 8.79], [-1.49, 3.65, 10.26], [-2.99, 0.01, 11.07], [-1.49, 1.77, 11.9], [-2.99, 4.5, 13.33], [-1.5, 2.71, 14.16], [-2.99, 0.93, 14.98], [-1.5, 3.64, 16.43], [-2.99, 0.0, 17.25], [-1.5, 1.79, 18.08], [-2.99, 4.5, 19.52], [-1.5, 2.71, 20.35], [-2.99, 0.93, 21.18], [-1.5, 3.64, 22.62], [-2.99, 0.0, 23.45], [-1.5, 1.79, 24.27], [-3.0, 4.5, 25.7], [-1.5, 2.72, 26.54], [-3.01, 0.92, 27.35], [-1.48, 3.79, 28.73], [-3.0, 0.04, 29.59], [-1.48, 1.78, 30.18], [-5.98, 4.52, 7.13], [-4.49, 2.79, 8.08], [-5.98, 0.96, 8.79], [-4.48, 3.65, 10.26], [-5.98, 0.01, 11.07], [-4.48, 1.77, 11.9], [0.0, 4.5, 13.33], [-4.49, 2.71, 14.16], [0.0, 0.93, 14.98], [-4.49, 3.64, 16.43], [0.0, 0.0, 17.25], [-4.49, 1.79, 18.08], [0.0, 4.5, 19.52], [-4.49, 2.71, 20.35], [0.0, 0.93, 21.18], [-4.49, 3.64, 22.62], [0.0, 0.0, 23.45], [-4.49, 1.79, 24.27], [-5.98, 4.48, 25.69], [-4.49, 2.72, 26.54], [-5.97, 0.92, 27.33], [-4.5, 3.66, 28.79], [-5.95, 0.05, 29.55], [-4.53, 1.84, 30.46], [-3.57, 5.42, 50.47], [-4.95, 0.15, 49.55], [-0.49, 4.78, 49.81], [-2.06, 0.42, 49.47], [-4.85, 1.76, 48.51], [-4.9, 4.35, 48.03], [-0.65, 3.56, 48.36], [-3.51, 3.14, 48.1], [-2.19, 4.54, 47.94], [-1.94, 2.13, 48.38], [-4.95, 0.57, 46.94], [-3.32, 3.08, 46.23], [-0.7, 3.2, 46.32], [-1.95, 1.84, 46.12], [-2.03, 4.54, 46.11], [-0.67, 0.5, 46.01], [-3.29, 0.49, 45.96], [-5.02, 3.23, 45.24], [-1.98, 4.7, 44.2], [-1.98, 1.73, 44.2], [-3.48, 0.5, 44.11], [-0.48, 0.5, 44.11], [-4.97, 1.73, 44.01], [-4.97, 4.7, 44.01], [-1.98, 3.21, 43.01], [-0.31, 0.5, 42.22], [-3.65, 0.5, 42.22], [-4.97, 4.57, 42.1], [-4.97, 1.86, 42.1], [-3.65, 3.21, 41.98], [-0.31, 3.21, 41.98], [-1.98, 0.5, 41.18], [-4.97, 1.99, 40.18], [-4.97, 4.44, 40.18], [-0.48, 3.21, 40.09], [-3.48, 3.21, 40.09], [-1.98, 4.44, 39.99], [-1.98, 1.99, 39.99], [-4.97, 0.5, 38.99], [-3.3, 3.21, 38.19], [-0.66, 3.21, 38.19], [-1.98, 1.86, 38.07], [-1.98, 4.57, 38.07], [-0.66, 0.5, 37.95], [-3.3, 0.5, 37.95], [-4.97, 3.22, 37.21], [-1.98, 4.69, 36.12], [-1.98, 1.73, 36.13], [-3.45, 0.51, 36.08], [-0.51, 0.5, 36.08], [-4.97, 1.73, 36.01], [-4.95, 4.72, 36.02], [-1.91, 3.19, 34.89], [-0.29, 0.5, 34.12], [-3.7, 0.52, 34.15], [-4.98, 4.56, 34.2], [-5.02, 1.89, 34.17], [-3.69, 3.21, 33.8], [-0.18, 3.25, 33.99], [-2.01, 0.45, 32.96], [-2.86, 4.78, 31.68], [-3.2, 3.16, 32.02], [-1.78, 2.13, 32.04]], "relaxed_positions_A": [[-2.99, 4.52, 7.13], [-1.5, 2.79, 8.08], [-2.98, 0.96, 8.79], [-1.49, 3.65, 10.26], [-2.99, 0.01, 11.07], [-1.49, 1.77, 11.9], [-2.99, 4.5, 13.33], [-1.5, 2.71, 14.16], [-2.99, 0.93, 14.98], [-1.5, 3.64, 16.43], [-2.99, 0.0, 17.25], [-1.5, 1.79, 18.08], [-2.99, 4.5, 19.52], [-1.5, 2.71, 20.35], [-2.99, 0.93, 21.18], [-1.5, 3.64, 22.62], [-2.99, 0.0, 23.45], [-1.5, 1.79, 24.27], [-3.01, 4.48, 25.7], [-1.51, 2.71, 26.55], [-3.04, 0.9, 27.35], [-1.5, 3.8, 28.74], [-3.09, 0.04, 29.58], [-1.5, 1.76, 30.1], [-5.98, 4.52, 7.13], [-4.49, 2.79, 8.08], [-5.98, 0.96, 8.79], [-4.48, 3.65, 10.26], [-5.98, 0.01, 11.07], [-4.48, 1.77, 11.9], [0.0, 4.5, 13.33], [-4.49, 2.71, 14.16], [0.0, 0.93, 14.98], [-4.49, 3.64, 16.43], [0.0, 0.0, 17.25], [-4.49, 1.79, 18.08], [0.0, 4.5, 19.52], [-4.49, 2.71, 20.35], [0.0, 0.93, 21.18], [-4.49, 3.64, 22.62], [0.0, 0.0, 23.45], [-4.49, 1.79, 24.27], [-5.99, 4.47, 25.7], [-4.51, 2.7, 26.54], [-5.99, 0.91, 27.34], [-4.52, 3.63, 28.82], [-5.91, 0.06, 29.57], [-4.52, 1.81, 30.52], [-3.48, 5.43, 50.46], [-4.86, 0.17, 49.54], [-0.41, 4.8, 49.8], [-1.98, 0.43, 49.46], [-4.76, 1.78, 48.5], [-4.81, 4.36, 48.02], [-0.57, 3.57, 48.35], [-3.43, 3.16, 48.09], [-2.11, 4.55, 47.93], [-1.86, 2.14, 48.37], [-4.87, 0.58, 46.93], [-3.23, 3.09, 46.22], [-0.62, 3.21, 46.31], [-1.86, 1.86, 46.1], [-1.94, 4.56, 46.1], [-0.58, 0.51, 46.0], [-3.21, 0.5, 45.95], [-4.94, 3.24, 45.23], [-1.89, 4.71, 44.19], [-1.89, 1.74, 44.19], [-3.39, 0.51, 44.1], [-0.4, 0.51, 44.1], [-4.89, 1.74, 44.0], [-4.89, 4.71, 44.0], [-1.89, 3.23, 43.0], [-0.22, 0.51, 42.21], [-3.57, 0.51, 42.21], [-4.89, 4.58, 42.09], [-4.89, 1.87, 42.09], [-3.57, 3.23, 41.97], [-0.22, 3.23, 41.97], [-1.89, 0.51, 41.17], [-4.89, 2.0, 40.17], [-4.89, 4.45, 40.17], [-0.4, 3.23, 40.07], [-3.39, 3.23, 40.07], [-1.89, 4.45, 39.98], [-1.89, 2.0, 39.98], [-4.89, 0.51, 38.98], [-3.21, 3.23, 38.18], [-0.57, 3.23, 38.18], [-1.89, 1.87, 38.06], [-1.89, 4.58, 38.06], [-0.57, 0.51, 37.94], [-3.21, 0.51, 37.94], [-4.89, 3.23, 37.17], [-1.89, 4.7, 36.13], [-1.89, 1.75, 36.14], [-3.37, 0.52, 36.05], [-0.42, 0.51, 36.05], [-4.89, 1.74, 36.0], [-4.86, 4.73, 36.0], [-1.83, 3.21, 34.85], [-0.21, 0.52, 34.11], [-3.59, 0.54, 34.16], [-4.88, 4.58, 34.15], [-4.93, 1.9, 34.15], [-3.6, 3.21, 33.81], [-0.09, 3.27, 33.99], [-1.88, 0.46, 32.86], [-2.96, 4.82, 31.72], [-3.17, 3.18, 32.01], [-1.72, 2.18, 31.97]], "largest_force_eV_per_A": 0.051}, "notes_on_the_results": {"warnings": ["Alone, the slab of MgAl₂O₄ has states deep in its gap, as a face that isn't fully reconstructed does. Its bare levels, the dipole and the work may therefore be far from a real surface's, and so may the line-up where the crystals hardly bond.", "The joined cell has next to no gap in r²SCAN, so the offsets depend on how the states there are filled.", "The joined cell has rearranged, moving an atom of O in MgAl₂O₄ by 2.0 Å, and another search could end elsewhere.", "The crystals have begun to react or mix, and the values include that. These atoms have lost at least half of their shortest bonds to their own crystal, and are bonded to the other: 1 O of MgAl₂O₄ (from Al to Ru).", "Alone, the slab of MgAl₂O₄ has rearranged, moving an atom of O by 2.7 Å. Its bare levels are that slab's, and the work is measured against it.", "The joined cell is the search's own, and wasn't started again from the lower bare film, so it may not be the lowest. A lower one would have a higher work, and could have another line-up and dipole.", "The comparison with measurements had each search's own bare slabs and joined cell, so it doesn't test a work that is found this way.", "The comparison with measurements had no search of the whole zone, and took every spin–orbit shift from r²SCAN, so it doesn't test how the edges of RuAs₂ are found here."], "why_null": "Values of valence_offset_eV, conduction_offset_eV, work_of_separation_J_per_m2, shortest_distance_across_A, interface_dipole_eV, alignment and bonding that aren't known to be sound are left out."}, "run_times": ["structure search with the learned potential PET-MAD and D3 (111 atoms): 244 s on 16 vCPUs (AMD EPYC).", "r²SCAN+rVV10 potentials and edges of a bulk crystal in our DFT code, 2 runs (6 to 14 atoms): 4 to 9 s each on 16 vCPUs (AMD EPYC).", "HSE06 band edges of a bulk crystal in our DFT code, 2 runs (6 to 14 atoms): 8 to 11 s each on 16 vCPUs (AMD EPYC, Intel Xeon).", "r²SCAN+rVV10 relaxation of a slab in our DFT code, 3 runs (48 to 111 atoms): 65 to 531 s each on 16 vCPUs (Intel Xeon).", "r²SCAN+rVV10 single point of a slab in our DFT code, 3 runs (48 to 111 atoms): 48 to 723 s each on 16 vCPUs (Intel Xeon).", "r²SCAN+rVV10 relaxation of the film that starts from the table's slab in our DFT code (63 atoms): 147 s on 16 vCPUs (Intel Xeon).", "r²SCAN+rVV10 single point of the film that starts from the table's slab in our DFT code (63 atoms): 24 s on 16 vCPUs (Intel Xeon).", "HSE06 band edges of RuAs₂, at listed points and over the zone, in our DFT code (6 atoms): 20 s on 16 vCPUs (Intel Xeon).", "HSE06 band edges of MgAl₂O₄, at listed points and over the zone, in our DFT code (14 atoms): 17 s on 16 vCPUs (AMD EPYC)."]}